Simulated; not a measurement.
{"formula": "YPtCuSi2", "space_group": "P4/nmm", "property": "orbital make-up of the electronic states", "method": {"name": "r²SCAN, with Löwdin's projections of the states", "program": "our DFT code", "known_error": "In our tests on 61 crystals, our DFT code and VASP agreed within 0.05 eV on a centre and 1 point on a share nine times in ten, but another choice of orbitals often changes a share by 10 to 60% of itself, and typically moves a centre by 0.1 eV, or by 0.3 for an early metal's d and 0.7 for a metal's p."}, "notes": ["Our DFT code projects the states on free atoms' orbitals, made orthogonal by Löwdin's method, and our own script averages over energy, so counts and shares are approximate.", "A shell's centre is the mean energy of the middle 80% of its filled states, over all its element's atoms, and its marks are the means around their 10% and 90% points. Its count includes its share of the bonds, so a formally empty shell has one too.", "Energies are from the Fermi level, and states are counted down to −12 eV, or −17 for Y 4d and Si 3p. A shell may have gaps between its marks, so its centre is a mean and needn't be a level. Weight in a distant band can pull a mark far out, and the centre too.", "Densities of states are of both spins, and are converged to about 5%, except beside narrow peaks and in dips. Those at the Fermi level are averaged over about 0.1 eV, so beside a steep edge they take in its tail.", "The rest of the states lies in shells that aren't named, such as most elements' outer s, or in no orbital, as between the atoms. Most metals' empty p shells aren't projected on, so their neighbours' counts and shares take in part of that weight.", "The d shell of Y is wide enough to take in part of the neighbours' states, so its weight in the filled states and at the Fermi level can be too high.", "These states are calculated without spin–orbit coupling, which would split Pt 5d."], "values": {"filled_shells": {"Y 4d": {"electrons_per_atom": 2.2, "centre_eV": -2.87, "lower_mark_eV": -8.0, "upper_mark_eV": -0.5}, "Pt 5d": {"electrons_per_atom": 8.9, "centre_eV": -4.89, "lower_mark_eV": -7.0, "upper_mark_eV": -2.6}, "Cu 3d": {"electrons_per_atom": 9.7, "centre_eV": -3.72, "lower_mark_eV": -4.7, "upper_mark_eV": -2.5}, "Si 3p": {"electrons_per_atom": 3.1, "centre_eV": -3.91, "lower_mark_eV": -7.5, "upper_mark_eV": -0.9}}, "states_at_the_fermi_level_per_eV_per_atom": 0.29, "mean_states_per_eV_per_atom_in_ranges_from_the_fermi_level": {"−1.5 to 0 eV": 0.43, "−0.3 to 0 eV": 0.3, "0 to 0.3 eV": 0.28, "0 to 1.5 eV": 0.26}, "shares_at_the_fermi_level_percent": {"Si 3p": 36, "Y 4d": 31, "Pt 5d": 11, "Cu 3d": 6, "the rest": 17}, "states_at_the_fermi_level_per_eV_per_atom_of_its_element": {"Y 4d": 0.45, "Pt 5d": 0.16, "Cu 3d": 0.085, "Si 3p": 0.27}}, "structure": {"origin_choice": 2, "cell": {"a": 4.061, "c": 10.037}, "sites": [["Y", "2c", 0.25, 0.25, 0.2385], ["Pt", "2c", 0.25, 0.25, 0.6296], ["Cu", "2a", 0.75, 0.25, 0], ["Si", "2b", 0.75, 0.25, 0.5], ["Si", "2c", 0.25, 0.25, 0.8704]], "relaxed_in": "r²SCAN", "starting_structure": "a guess, made by putting other elements into another crystal's structure, and relaxing or resizing it with learned potentials"}, "ground_state": {"method": "r²SCAN", "program": "our DFT code", "energy_above_hull_meV_per_atom": 11, "magnetic_order": "none"}, "notes_on_the_results": {"notes": ["Within 1.5 eV of the Fermi level the density of states, per eV and atom and averaged over about 0.1 eV, is highest (0.59) at −1.15 eV. Within 1.5 eV of the Fermi level it is lowest (0.20) at +1.10 eV."]}, "run_times": {"this_property": ["Our DFT code, r²SCAN single point with density of states (10 atoms, 324 k-points, 1,792-point k-mesh for the density of states): 20 s on 16 vCPUs (AMD EPYC)."]}}